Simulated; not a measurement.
{"material": "P4₂/mnm MgF₂(101) on P6₃/mmc WSe₂(0001)", "family": "junctions of semiconductors and insulators", "design": {"substrate": "WSe2", "film": "MgF2", "fit": 1}, "method": "One abrupt interface between two stoichiometric slabs in vacuum, at 0 K, with the film strained to the substrate. Indices are on the axes of each space group's standard setting. Each crystal was relaxed beforehand in r²SCAN+rVV10 in VASP. The learned potential PET-MAD ranked its faces and endings, and with D3 chose the arrangement, and but for magnetic metals and some other magnets set the film's thinning and inner displacements and each slab's far face, which DFT holds as they are. r²SCAN+rVV10 in our DFT code (PAW, 480 eV, dipole correction) relaxed up to 6 Å on each side of the interface, and the same atoms of each slab alone, for up to three pairs of endings. The values are those of the pair with the highest work of separation less the cost of its two cuts, which is the potential's less what the bare slabs gain in DFT. Band edges are those of the unstrained bulk crystals in HSE06, plus any spin–orbit shift from r²SCAN in VASP, lined up by the atoms' potentials in each slab's middle, and followed to the interface along any field there.", "check_against_measurements": {"summary": "The valence offsets were compared with published measurements on 103 pairs, whatever face was measured, and the conduction offsets on 40, many of them derived from measured gaps. They were 0.91 and 0.93 eV off (root mean square). Half of the valence offsets were within 0.38 eV, but 19 missed by over 1 eV, and the worst by 3.9 eV. Sorted afterwards, those with a face that is said to be made neutral by a partly filled plane, or with a warning of a field, did no better than predicting no change, and those with a gap of over 6 eV were about 1.2 eV off. The work and the dipole are unchecked. About a fifth of the library was added after this comparison: most of its magnets, ordered alloys and semimetals, every crystal of over 24 atoms, and those with Pr, Nd or a noble gas.", "properties": {"valence offset": {"bar": "missed, with a mean error in a change of 0.92 eV, against a bar of 0.35 and 1.76 for predicting no change", "least_change_taken_as_resolved": "0.95 eV"}, "conduction offset": {"bar": "missed, with a mean error in a change of 0.70 eV, against a bar of 0.35 and 1.42 for predicting no change", "least_change_taken_as_resolved": "0.95 eV"}}}, "warnings": ["Nothing tests how far the two crystals would react in time, or whether this interface could be grown. Other faces, endings or oxygen contents can give very different values."], "caution": "Some of these results are doubtful; see the notes after them.", "substrate": {"formula": "WSe2", "space_group": "P6_3/mmc", "lattice_lengths_A": [3.299, 3.299, 13.083], "face": "(0001)", "cells_in_the_ending": 1, "outer_planes_before_relaxing": "Se, W at 1.7 Å", "on_the_relaxed_bare_face": "each element's outermost atom lies at a depth of 0.0 Å for Se and 1.7 Å for W", "hse06_gap_eV": 1.42, "r2scan_rvv10_gap_without_spin_orbit_coupling_eV": 1.12, "spin_orbit_coupling_included": true, "bare_ionisation_energy_eV": 5.12, "bare_electron_affinity_eV": 3.7}, "film": {"formula": "MgF2", "space_group": "P4_2/mnm", "lattice_lengths_A": [4.586, 4.586, 3.027], "face": "(101)", "cells_in_the_ending": 1, "outer_planes_before_relaxing": "F₂, Mg₂ at 0.8 Å, F₂ at 1.5 Å, F₂ at 2.5 Å", "on_the_relaxed_bare_face": "each element's outermost atom lies at a depth of 0.0 Å for F and 0.8 Å for Mg", "note": "The lattice lengths are the unstrained crystal's, and the bare levels the strained film's.", "hse06_gap_eV": 9.63, "r2scan_rvv10_gap_without_spin_orbit_coupling_eV": 8.14, "spin_orbit_coupling_included": false, "bare_ionisation_energy_eV": 10.69, "bare_electron_affinity_eV": 1.05}, "fit": "3 cells of MgF₂(101) on 8 of WSe₂(0001), with [10-1] along [1-100], in 75.4 Å² and 240 atoms; the film is strained by +4.0% and −4.1% in the plane and +0.3% along its normal", "values": {"valence_offset_eV": -5.31, "conduction_offset_eV": 2.91, "work_of_separation_J_per_m2": 0.28, "shortest_distance_across_A": 3.07, "interface_dipole_eV": 0.26, "alignment": "straddling (type I), with the lower conduction edge in WSe₂ and the higher valence edge in WSe₂"}, "standard_errors": {}, "definitions": {"valence_offset_eV": "The film's valence edge less the substrate's.", "conduction_offset_eV": "The film's conduction edge less the substrate's.", "work_of_separation_J_per_m2": "The energy to part the interface into two relaxed slabs, with the film still strained.", "shortest_distance_across_A": "The shortest distance between an atom of the substrate and one of the film.", "interface_dipole_eV": "How far joining raises the film's levels against the substrate's, from where a common vacuum level puts them."}, "search": ["the learned potential PET-MAD, with D3's dispersion, relaxed 32 placings, and has a work of separation of 0.24 J/m² for this one", "WSe₂ ends, before relaxing and in one cell of its face, in Se, W at 1.7 Å", "MgF₂ ends, before relaxing and in one cell of its face, in F₂, Mg₂ at 0.8 Å, F₂ at 1.5 Å, F₂ at 2.5 Å"], "other_endings": [], "bonding": "shortest distance across 3.07 Å (F–Se, the film's atom first); contacts within 1.17 times their covalent radii and 0.7 Å of both atoms' shortest: none", "structure": {"cell_A": [[0.0, 5.715, 0.0], [-13.197, 0.0, 0.0], [0.0, 0.0, 60.48]], "symbols": "Se W Se Se W Se Se W Se Se W Se Se W Se Se W Se Se W Se Se W Se Se W Se Se W Se Se W Se Se W Se Se W Se Se W Se Se W Se Se W Se Se W Se Se W Se Se W Se Se W Se Se W Se Se W Se Se W Se Se W Se Se W Se Se W Se Se W Se Se W Se Se W Se Se W Se Se W Se Se W Se F F Mg Mg F F F F Mg Mg F F F F Mg Mg F F F F Mg Mg F F F F Mg Mg F F F F Mg Mg F F F F Mg Mg F F F F Mg Mg F F F F Mg Mg F F F F Mg Mg F F F F Mg Mg F F F F Mg Mg F F F F Mg Mg F F F F Mg Mg F F F F Mg Mg F F F F Mg Mg F F F F Mg Mg F F F F Mg Mg F F F F Mg Mg F F F F Mg Mg F F F F Mg Mg F F F F Mg Mg F F F F Mg Mg F F F F Mg Mg F F", "substrate_atoms": 96, "positions_from_the_learned_potential_A": [[-8.24, 0.95, 7.65], [-9.89, 1.9, 9.31], [-8.24, 0.95, 10.98], [-9.9, 1.9, 14.29], [-8.25, 0.95, 15.96], [-9.9, 1.9, 17.62], [-8.25, 0.95, 20.83], [-9.9, 1.9, 22.5], [-8.25, 0.95, 24.17], [-9.89, 5.7, 27.36], [-8.25, 4.76, 29.03], [-9.91, 5.7, 30.68], [-9.89, 3.8, 7.65], [-11.54, 4.76, 9.31], [-9.89, 3.8, 10.98], [-11.55, 4.76, 14.29], [-9.9, 3.81, 15.96], [-11.55, 4.76, 17.62], [-9.9, 3.81, 20.83], [-11.55, 4.76, 22.5], [-9.9, 3.81, 24.17], [-11.55, 2.84, 27.36], [-9.89, 1.89, 29.01], [-11.54, 2.85, 30.67], [-4.94, 0.95, 7.65], [-6.59, 1.9, 9.31], [-4.95, 0.95, 10.98], [-6.6, 1.9, 14.29], [-4.95, 0.95, 15.96], [-6.6, 1.9, 17.62], [-4.95, 0.95, 20.83], [-6.6, 1.9, 22.5], [-4.95, 0.95, 24.17], [-6.59, 5.71, 27.38], [-4.95, 4.76, 29.04], [-6.6, 5.71, 30.71], [-6.59, 3.8, 7.65], [-8.24, 4.76, 9.31], [-6.59, 3.8, 10.98], [-8.25, 4.76, 14.29], [-6.6, 3.81, 15.96], [-8.25, 4.76, 17.62], [-6.6, 3.81, 20.83], [-8.25, 4.76, 22.5], [-6.6, 3.81, 24.17], [-8.24, 2.85, 27.37], [-6.6, 1.9, 29.03], [-8.26, 2.85, 30.67], [-1.64, 0.95, 7.65], [-3.3, 1.9, 9.31], [-1.65, 0.95, 10.98], [-3.3, 1.9, 14.29], [-1.65, 0.95, 15.96], [-3.3, 1.9, 17.62], [-1.65, 0.95, 20.83], [-3.3, 1.9, 22.5], [-1.65, 0.95, 24.17], [-3.3, 5.71, 27.38], [-1.65, 4.75, 29.02], [-3.28, 5.71, 30.69], [-3.29, 3.8, 7.65], [-4.95, 4.76, 9.31], [-3.3, 3.8, 10.98], [-4.95, 4.76, 14.29], [-3.3, 3.81, 15.96], [-4.95, 4.76, 17.62], [-3.3, 3.81, 20.83], [-4.95, 4.76, 22.5], [-3.3, 3.81, 24.17], [-4.95, 2.86, 27.38], [-3.3, 1.9, 29.04], [-4.96, 2.85, 30.7], [-11.54, 0.95, 7.65], [-13.19, 1.9, 9.31], [-11.54, 0.95, 10.98], [-0.0, 1.9, 14.29], [-11.55, 0.95, 15.96], [-0.0, 1.9, 17.62], [-11.55, 0.95, 20.83], [-0.0, 1.9, 22.5], [-11.55, 0.95, 24.17], [-0.0, 5.71, 27.36], [-11.55, 4.75, 29.01], [-13.19, 5.71, 30.67], [-13.19, 3.8, 7.65], [-1.65, 4.76, 9.31], [-13.19, 3.8, 10.98], [-1.65, 4.76, 14.29], [-0.0, 3.81, 15.96], [-1.65, 4.76, 17.62], [-0.0, 3.81, 20.83], [-1.65, 4.76, 22.5], [-0.0, 3.81, 24.17], [-1.66, 2.85, 27.37], [-0.0, 1.9, 29.02], [-1.64, 2.86, 30.7], [-6.36, 2.17, 52.83], [-6.0, 5.03, 52.83], [-5.22, 3.49, 52.02], [-7.14, 0.63, 52.02], [-8.19, 4.71, 51.31], [-8.57, 1.85, 51.31], [-6.36, 0.49, 50.24], [-6.0, 3.35, 50.24], [-5.06, 1.76, 49.5], [-7.3, 4.62, 49.5], [-8.19, 3.02, 48.71], [-8.57, 0.17, 48.71], [-6.37, 4.54, 47.73], [-5.99, 1.68, 47.73], [-5.08, 0.07, 46.95], [-7.28, 2.93, 46.95], [-8.19, 1.32, 46.16], [-8.56, 4.18, 46.17], [-6.37, 2.8, 45.2], [-5.99, 5.66, 45.2], [-5.08, 4.06, 44.42], [-7.28, 1.2, 44.41], [-8.19, 5.31, 43.63], [-8.56, 2.45, 43.63], [-6.37, 1.07, 42.66], [-5.99, 3.93, 42.66], [-5.08, 2.32, 41.88], [-7.28, 5.18, 41.88], [-8.19, 3.57, 41.1], [-8.56, 0.72, 41.1], [-6.37, 5.05, 40.13], [-5.99, 2.2, 40.13], [-5.08, 0.59, 39.35], [-7.28, 3.45, 39.34], [-8.19, 1.85, 38.55], [-8.56, 4.71, 38.54], [-6.36, 3.36, 37.58], [-5.99, 0.51, 37.58], [-5.1, 4.63, 36.8], [-7.26, 1.77, 36.8], [-8.2, 0.18, 36.03], [-8.55, 3.04, 36.05], [-6.38, 1.69, 34.97], [-5.97, 4.54, 34.96], [-4.94, 2.89, 34.28], [-7.39, 0.05, 34.26], [-8.2, 4.22, 33.48], [-8.55, 1.36, 33.46], [-10.76, 2.17, 52.83], [-10.4, 5.03, 52.83], [-9.62, 3.49, 52.02], [-11.54, 0.63, 52.02], [-12.58, 4.71, 51.31], [-12.97, 1.85, 51.31], [-10.76, 0.49, 50.24], [-10.4, 3.35, 50.24], [-9.46, 1.76, 49.5], [-11.7, 4.62, 49.5], [-12.59, 3.02, 48.71], [-12.97, 0.17, 48.71], [-10.76, 4.54, 47.73], [-10.39, 1.68, 47.73], [-9.48, 0.07, 46.95], [-11.68, 2.93, 46.95], [-12.59, 1.32, 46.16], [-12.96, 4.18, 46.17], [-10.76, 2.8, 45.2], [-10.39, 5.66, 45.2], [-9.48, 4.06, 44.42], [-11.68, 1.2, 44.41], [-12.59, 5.31, 43.63], [-12.96, 2.45, 43.63], [-10.76, 1.07, 42.66], [-10.39, 3.93, 42.66], [-9.48, 2.32, 41.88], [-11.68, 5.18, 41.88], [-12.59, 3.57, 41.1], [-12.96, 0.72, 41.1], [-10.76, 5.05, 40.13], [-10.39, 2.2, 40.13], [-9.48, 0.59, 39.35], [-11.68, 3.45, 39.34], [-12.59, 1.85, 38.54], [-12.96, 4.71, 38.55], [-10.76, 3.37, 37.58], [-10.39, 0.51, 37.58], [-9.5, 4.63, 36.8], [-11.66, 1.78, 36.8], [-12.6, 0.18, 36.05], [-12.96, 3.04, 36.04], [-10.76, 1.67, 34.98], [-10.39, 4.53, 34.97], [-9.34, 2.9, 34.29], [-11.8, 0.04, 34.28], [-12.61, 4.23, 33.46], [-12.93, 1.38, 33.48], [-1.96, 2.17, 52.83], [-1.6, 5.03, 52.83], [-0.82, 3.49, 52.02], [-2.74, 0.63, 52.02], [-3.79, 4.71, 51.31], [-4.17, 1.85, 51.31], [-1.96, 0.49, 50.24], [-1.6, 3.35, 50.24], [-0.66, 1.76, 49.5], [-2.9, 4.62, 49.5], [-3.79, 3.02, 48.71], [-4.17, 0.17, 48.71], [-1.97, 4.54, 47.73], [-1.59, 1.68, 47.73], [-0.68, 0.07, 46.95], [-2.88, 2.93, 46.95], [-3.79, 1.32, 46.16], [-4.17, 4.18, 46.17], [-1.97, 2.8, 45.2], [-1.59, 5.66, 45.2], [-0.68, 4.06, 44.42], [-2.88, 1.2, 44.41], [-3.79, 5.31, 43.63], [-4.17, 2.45, 43.63], [-1.97, 1.07, 42.66], [-1.59, 3.93, 42.66], [-0.68, 2.32, 41.88], [-2.88, 5.18, 41.88], [-3.79, 3.57, 41.1], [-4.17, 0.72, 41.1], [-1.97, 5.05, 40.13], [-1.59, 2.2, 40.13], [-0.68, 0.59, 39.35], [-2.88, 3.45, 39.34], [-3.79, 1.85, 38.54], [-4.17, 4.71, 38.55], [-1.96, 3.37, 37.58], [-1.59, 0.51, 37.58], [-0.7, 4.63, 36.8], [-2.86, 1.77, 36.8], [-3.8, 0.18, 36.05], [-4.16, 3.04, 36.05], [-1.98, 1.68, 34.96], [-1.59, 4.54, 34.98], [-0.56, 2.91, 34.27], [-3.02, 0.03, 34.28], [-3.77, 4.18, 33.47], [-4.19, 1.33, 33.48]], "relaxed_positions_A": [[-8.24, 0.95, 7.65], [-9.89, 1.9, 9.31], [-8.24, 0.95, 10.98], [-9.9, 1.9, 14.29], [-8.25, 0.95, 15.96], [-9.9, 1.9, 17.62], [-8.25, 0.95, 20.83], [-9.9, 1.9, 22.5], [-8.25, 0.95, 24.17], [-9.89, 5.66, 27.46], [-8.25, 4.72, 29.14], [-9.91, 5.66, 30.8], [-9.89, 3.8, 7.65], [-11.54, 4.76, 9.31], [-9.89, 3.8, 10.98], [-11.55, 4.76, 14.29], [-9.9, 3.81, 15.96], [-11.55, 4.76, 17.62], [-9.9, 3.81, 20.83], [-11.55, 4.76, 22.5], [-9.9, 3.81, 24.17], [-11.54, 2.8, 27.46], [-9.89, 1.85, 29.12], [-11.53, 2.81, 30.79], [-4.94, 0.95, 7.65], [-6.59, 1.9, 9.31], [-4.95, 0.95, 10.98], [-6.6, 1.9, 14.29], [-4.95, 0.95, 15.96], [-6.6, 1.9, 17.62], [-4.95, 0.95, 20.83], [-6.6, 1.9, 22.5], [-4.95, 0.95, 24.17], [-6.59, 5.67, 27.48], [-4.94, 4.72, 29.16], [-6.6, 5.67, 30.82], [-6.59, 3.8, 7.65], [-8.24, 4.76, 9.31], [-6.59, 3.8, 10.98], [-8.25, 4.76, 14.29], [-6.6, 3.81, 15.96], [-8.25, 4.76, 17.62], [-6.6, 3.81, 20.83], [-8.25, 4.76, 22.5], [-6.6, 3.81, 24.17], [-8.24, 2.81, 27.47], [-6.6, 1.86, 29.14], [-8.25, 2.81, 30.78], [-1.64, 0.95, 7.65], [-3.3, 1.9, 9.31], [-1.65, 0.95, 10.98], [-3.3, 1.9, 14.29], [-1.65, 0.95, 15.96], [-3.3, 1.9, 17.62], [-1.65, 0.95, 20.83], [-3.3, 1.9, 22.5], [-1.65, 0.95, 24.17], [-3.3, 5.67, 27.48], [-1.64, 4.71, 29.13], [-3.28, 5.67, 30.8], [-3.29, 3.8, 7.65], [-4.95, 4.76, 9.31], [-3.3, 3.8, 10.98], [-4.95, 4.76, 14.29], [-3.3, 3.81, 15.96], [-4.95, 4.76, 17.62], [-3.3, 3.81, 20.83], [-4.95, 4.76, 22.5], [-3.3, 3.81, 24.17], [-4.94, 2.82, 27.49], [-3.29, 1.86, 29.15], [-4.96, 2.81, 30.81], [-11.54, 0.95, 7.65], [-13.19, 1.9, 9.31], [-11.54, 0.95, 10.98], [0.0, 1.9, 14.29], [-11.55, 0.95, 15.96], [0.0, 1.9, 17.62], [-11.55, 0.95, 20.83], [0.0, 1.9, 22.5], [-11.55, 0.95, 24.17], [0.0, 5.67, 27.46], [-11.54, 4.71, 29.12], [-13.19, 5.67, 30.78], [-13.19, 3.8, 7.65], [-1.65, 4.76, 9.31], [-13.19, 3.8, 10.98], [-1.65, 4.76, 14.29], [0.0, 3.81, 15.96], [-1.65, 4.76, 17.62], [0.0, 3.81, 20.83], [-1.65, 4.76, 22.5], [0.0, 3.81, 24.17], [-1.65, 2.81, 27.48], [0.01, 1.86, 29.13], [-1.63, 2.81, 30.82], [-6.36, 2.17, 52.84], [-6.0, 5.03, 52.84], [-5.22, 3.49, 52.03], [-7.14, 0.63, 52.03], [-8.18, 4.71, 51.32], [-8.57, 1.85, 51.32], [-6.36, 0.49, 50.25], [-6.0, 3.35, 50.25], [-5.06, 1.76, 49.51], [-7.3, 4.62, 49.51], [-8.19, 3.02, 48.72], [-8.57, 0.17, 48.72], [-6.36, 4.54, 47.75], [-5.99, 1.68, 47.75], [-5.08, 0.08, 46.96], [-7.28, 2.93, 46.96], [-8.19, 1.32, 46.18], [-8.56, 4.18, 46.18], [-6.36, 2.8, 45.21], [-5.99, 5.66, 45.21], [-5.08, 4.06, 44.43], [-7.28, 1.2, 44.43], [-8.19, 5.31, 43.64], [-8.56, 2.45, 43.65], [-6.36, 1.07, 42.68], [-5.99, 3.93, 42.68], [-5.08, 2.32, 41.9], [-7.28, 5.18, 41.89], [-8.19, 3.57, 41.11], [-8.56, 0.72, 41.11], [-6.36, 5.05, 40.14], [-5.99, 2.2, 40.14], [-5.08, 0.59, 39.36], [-7.28, 3.45, 39.36], [-8.18, 1.85, 38.57], [-8.57, 4.71, 38.57], [-6.37, 3.37, 37.59], [-5.99, 0.51, 37.59], [-5.1, 4.63, 36.8], [-7.26, 1.77, 36.8], [-8.18, 0.17, 36.06], [-8.57, 3.04, 36.07], [-6.39, 1.7, 34.99], [-5.96, 4.55, 34.98], [-4.95, 2.89, 34.27], [-7.39, 0.05, 34.26], [-8.19, 4.21, 33.52], [-8.58, 1.34, 33.5], [-10.76, 2.17, 52.84], [-10.4, 5.03, 52.84], [-9.62, 3.49, 52.03], [-11.54, 0.63, 52.03], [-12.58, 4.71, 51.32], [-12.97, 1.85, 51.32], [-10.75, 0.49, 50.25], [-10.4, 3.35, 50.25], [-9.45, 1.76, 49.51], [-11.7, 4.62, 49.51], [-12.59, 3.02, 48.72], [-12.96, 0.17, 48.72], [-10.76, 4.54, 47.75], [-10.39, 1.68, 47.75], [-9.48, 0.08, 46.96], [-11.68, 2.93, 46.96], [-12.59, 1.32, 46.18], [-12.96, 4.18, 46.18], [-10.76, 2.8, 45.21], [-10.39, 5.66, 45.21], [-9.48, 4.06, 44.43], [-11.68, 1.2, 44.43], [-12.59, 5.31, 43.64], [-12.96, 2.45, 43.65], [-10.76, 1.07, 42.68], [-10.39, 3.93, 42.68], [-9.48, 2.32, 41.9], [-11.68, 5.18, 41.89], [-12.59, 3.57, 41.11], [-12.96, 0.72, 41.11], [-10.76, 5.05, 40.14], [-10.39, 2.2, 40.14], [-9.48, 0.59, 39.36], [-11.68, 3.45, 39.36], [-12.58, 1.85, 38.57], [-12.97, 4.71, 38.57], [-10.77, 3.37, 37.6], [-10.38, 0.52, 37.6], [-9.49, 4.64, 36.8], [-11.66, 1.78, 36.8], [-12.58, 0.18, 36.07], [-12.97, 3.03, 36.06], [-10.77, 1.69, 35.0], [-10.38, 4.54, 35.0], [-9.35, 2.9, 34.29], [-11.79, 0.05, 34.29], [-12.59, 4.21, 33.5], [-12.95, 1.36, 33.51], [-1.96, 2.17, 52.84], [-1.6, 5.03, 52.84], [-0.82, 3.49, 52.03], [-2.74, 0.63, 52.03], [-3.79, 4.71, 51.32], [-4.17, 1.85, 51.32], [-1.96, 0.49, 50.25], [-1.6, 3.35, 50.25], [-0.66, 1.76, 49.51], [-2.9, 4.62, 49.51], [-3.79, 3.02, 48.72], [-4.17, 0.17, 48.72], [-1.97, 4.54, 47.75], [-1.59, 1.68, 47.75], [-0.68, 0.08, 46.96], [-2.88, 2.93, 46.96], [-3.79, 1.32, 46.18], [-4.16, 4.18, 46.18], [-1.97, 2.8, 45.21], [-1.59, 5.66, 45.21], [-0.68, 4.06, 44.43], [-2.88, 1.2, 44.43], [-3.79, 5.31, 43.64], [-4.16, 2.45, 43.65], [-1.97, 1.07, 42.68], [-1.59, 3.93, 42.68], [-0.68, 2.32, 41.9], [-2.88, 5.18, 41.89], [-3.79, 3.57, 41.11], [-4.16, 0.72, 41.11], [-1.97, 5.05, 40.14], [-1.59, 2.2, 40.14], [-0.68, 0.59, 39.36], [-2.88, 3.45, 39.36], [-3.78, 1.85, 38.57], [-4.17, 4.71, 38.57], [-1.97, 3.37, 37.59], [-1.59, 0.51, 37.6], [-0.7, 4.63, 36.8], [-2.86, 1.77, 36.8], [-3.78, 0.17, 36.07], [-4.17, 3.03, 36.06], [-1.99, 1.69, 34.98], [-1.57, 4.56, 34.99], [-0.57, 2.91, 34.27], [-3.0, 0.03, 34.28], [-3.75, 4.17, 33.51], [-4.2, 1.31, 33.52]], "largest_force_eV_per_A": 0.062}, "notes_on_the_results": {"warnings": ["The joined cell has rearranged, moving an atom of W in WSe₂ by 2.0 Å, and another search could end elsewhere.", "Alone, the slab of WSe₂ has rearranged, moving an atom of Se by 1.9 Å, much as in the joined cell. Its bare levels are that slab's, and the work is measured against it."]}, "run_times": ["structure search with the learned potential PET-MAD and D3 (240 atoms): 366 s on 16 vCPUs (AMD EPYC).", "r²SCAN+rVV10 potentials and edges of a bulk crystal in our DFT code, 2 runs (6 atoms): 3 to 6 s each on 16 vCPUs (AMD EPYC).", "HSE06 band edges of a bulk crystal in our DFT code, 2 runs (6 atoms): 5 to 15 s each on 16 vCPUs (AMD EPYC, Intel Xeon).", "r²SCAN+rVV10 relaxation of a slab in our DFT code, 3 runs (96 to 240 atoms): 103 to 1,296 s each on 16 vCPUs (AMD EPYC, Intel Xeon).", "r²SCAN+rVV10 single point of a slab in our DFT code, 3 runs (96 to 240 atoms): 53 to 368 s each on 16 vCPUs (AMD EPYC)."]}